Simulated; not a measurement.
{"subject": "Segregation of In to the Σ5 (210)[001] symmetric tilt boundary of Rh (fcc)", "series": ["Guests at the Σ5 (210)[001] symmetric tilt boundary of Rh (fcc), in which the guest changes", "In at the grain boundaries of Rh (fcc), in which the boundary changes", "In at the Σ5 (210)[001] symmetric tilt boundary of fcc metals, in which the host changes"], "method": "Plane-wave PAW r²SCAN, at a cutoff of 450 eV, with no spin–orbit coupling, zero-point energy or entropy. The periodic cell has 150 sites and one guest for every 0.81 nm² of the boundary, 8.5 Å from its images. Its size is fixed, and its second boundary, whose atoms are held, is 13.1 Å away. The learned potential PET-MAD proposed forms at the boundary from 24 starts. r²SCAN relaxed 7 of those forms, mostly the likeliest to be lowest. The perfect crystal, in a cell of 108 sites, was searched likewise. The starts had the guest both on sites and in holes, and an atom that it replaces goes to the perfect crystal. A guest beside a vacancy wasn't tried, and a large one may lie lower there. Relaxations ran to 0.015 eV/Å, looser than the program's default, on 5 k-points with a Gaussian smearing of 0.25 eV. Each energy is a single point on 25 k-points, at a smearing of 0.15 eV, with a search for lower electronic states, extrapolated to no smearing. In those the program solves a few k-points and interpolates to the rest, which isn't its default, and the search's trials take a coarser mesh. The other cells' meshes are about as dense. The other methods are such single points on r²SCAN's lowest structures, scaled to their own volume of Rh: PBEsol (360 eV, lengths × 0.9943) and RPBE (360 eV, lengths × 1.0142). Neighbours are an element's atoms up to 1.25 times as far as its nearest. A segregation energy is a form's energy less that of the guest's lowest form in the perfect crystal, so a negative one means that the boundary binds it. Whether the guest would dissolve or precipitate isn't tested.", "known_errors": "In our tests on 14 cases in metals, twice the area moved the lowest segregation energy by 0.04 eV on average (6% of the mean size, and at most 0.20 eV), and the change in the work of separation by 0.05 eV on average (5% of the mean size, and at most 0.39 eV). Harder searches on other potentials found a form over 0.05 eV lower, in the bulk or at the boundary, in none of 40 random cases, and on the faces in 1 of 40.", "lab_check": "This sort missed its lab check, of segregation energies in metals. Differences between guests' enthalpies in one metal were off by 0.43 eV, or 139% of their measured size. The median of three of our higher-energy boundaries stood for a polycrystal. Ours is the lowest site's energy at 0 K, while a measurement is made hot, and averages over many sites.", "clean_boundary": {"method": "r²SCAN", "crystal": "fcc", "sigma": 5, "disorientation_deg": 36.87, "energy_J_m2": 1.457, "excess_volume_A": 0.38, "work_of_separation_J_m2": 4.15, "roomiest_hole_radius_A": 2.2, "roomiest_hole_radius_in_the_bulk_A": 1.9, "repeat_in_coincidence_cells": 1, "found_by": "A search of 1,798 trials on interatomic potentials, ranked by the learned PET-MAD, varied the grains' slide, the boundary's number of atoms and its repeat, at the crystal's composition. r²SCAN relaxed the lowest candidates, and this is the lowest of those that ended soundly, or the simplest that ties with it."}, "in_the_perfect_crystal": [{"form": "in place of Rh", "r²SCAN": {"site_without_the_guest": {"neighbours": "12 Rh at a mean 2.69 Å", "Voronoi_volume_A3": 13.7}, "guest_to_neighbours_A": {"Rh": [2.74, 2.74, 2.74, 2.74, 2.74, 2.74, 2.74, 2.74, 2.74, 2.74, 2.74, 2.74]}, "guest_Voronoi_volume_A3": 14.5, "largest_move_of_the_host_A": 0.05, "guest_Bader_charge_e": 0.82}}], "at_the_boundary": [{"form": "in place of Rh, on the plane (the roomiest site)", "such_places_per_nm2": 6.19, "r²SCAN": {"site_without_the_guest": {"neighbours": "12 Rh at a mean 2.81 Å", "Voronoi_volume_A3": 16.2}, "guest_to_neighbours_A": {"Rh": [2.83, 2.83, 2.83, 2.83, 2.83, 2.85, 2.85, 2.86, 2.87, 2.87, 2.88, 2.89]}, "guest_Voronoi_volume_A3": 17.0, "largest_move_of_the_host_A": 0.07, "guest_Bader_charge_e": 0.77, "segregation_energy_eV": -0.76}}, {"form": "in place of Rh, 1.8 Å from the plane", "such_places_per_nm2": 6.19, "r²SCAN": {"site_without_the_guest": {"neighbours": "11 Rh at a mean 2.71 Å", "Voronoi_volume_A3": 15.0}, "guest_to_neighbours_A": {"Rh": [2.69, 2.69, 2.7, 2.75, 2.75, 2.81, 2.83, 2.83, 2.92, 2.92, 3.0]}, "guest_Voronoi_volume_A3": 16.5, "largest_move_of_the_host_A": 0.14, "guest_Bader_charge_e": 0.81, "segregation_energy_eV": -0.52}}, {"form": "in place of Rh, 1.9 Å from the plane", "such_places_per_nm2": 6.19, "r²SCAN": {"site_without_the_guest": {"neighbours": "11 Rh at a mean 2.70 Å", "Voronoi_volume_A3": 15.0}, "guest_to_neighbours_A": {"Rh": [2.7, 2.7, 2.71, 2.74, 2.74, 2.81, 2.82, 2.82, 2.91, 2.91, 2.99]}, "guest_Voronoi_volume_A3": 16.4, "largest_move_of_the_host_A": 0.14, "guest_Bader_charge_e": 0.8, "segregation_energy_eV": -0.51}}, {"form": "in place of Rh, 1.2 Å from the plane", "such_places_per_nm2": 6.19, "r²SCAN": {"site_without_the_guest": {"neighbours": "10 Rh at a mean 2.65 Å", "Voronoi_volume_A3": 14.4}, "guest_to_neighbours_A": {"Rh": [2.46, 2.65, 2.67, 2.67, 2.7, 2.7, 2.74, 2.78, 2.93, 2.93]}, "guest_Voronoi_volume_A3": 15.7, "largest_move_of_the_host_A": 0.11, "guest_Bader_charge_e": 0.74, "segregation_energy_eV": -0.29}}, {"form": "in place of Rh, 1.1 Å from the plane", "such_places_per_nm2": 6.19, "r²SCAN": {"site_without_the_guest": {"neighbours": "10 Rh at a mean 2.64 Å", "Voronoi_volume_A3": 14.3}, "guest_to_neighbours_A": {"Rh": [2.46, 2.64, 2.67, 2.67, 2.7, 2.7, 2.75, 2.81, 2.91, 2.91]}, "guest_Voronoi_volume_A3": 15.6, "largest_move_of_the_host_A": 0.13, "guest_Bader_charge_e": 0.74, "segregation_energy_eV": -0.25}}, {"form": "in place of Rh, 2.8 Å from the plane", "such_places_per_nm2": 6.19, "r²SCAN": {"site_without_the_guest": {"neighbours": "12 Rh at a mean 2.69 Å", "Voronoi_volume_A3": 13.8}, "guest_to_neighbours_A": {"Rh": [2.66, 2.66, 2.73, 2.73, 2.73, 2.76, 2.77, 2.77, 2.79, 2.79, 2.81, 2.9]}, "guest_Voronoi_volume_A3": 14.8, "largest_move_of_the_host_A": 0.13, "guest_Bader_charge_e": 0.81, "segregation_energy_eV": -0.16}}, {"form": "in place of Rh, 2.7 Å from the plane (the tightest site)", "such_places_per_nm2": 6.19, "r²SCAN": {"site_without_the_guest": {"neighbours": "12 Rh at a mean 2.69 Å", "Voronoi_volume_A3": 13.7}, "guest_to_neighbours_A": {"Rh": [2.66, 2.66, 2.72, 2.73, 2.73, 2.76, 2.76, 2.78, 2.79, 2.79, 2.8, 2.89]}, "guest_Voronoi_volume_A3": 14.8, "largest_move_of_the_host_A": 0.14, "guest_Bader_charge_e": 0.81, "segregation_energy_eV": -0.13}}], "lowest_form": {"segregation_energy_eV": {"r²SCAN": -0.76, "PBEsol": -0.84, "RPBE": -0.76}, "agreement": "The methods agree on the sign. In r²SCAN, PBEsol and RPBE the boundary binds the guest. They span 0.08 eV, or 10% of the largest."}, "cohesion": {"method": "The cell is parted at the weakest cut that was found for the clean boundary (others may be as weak) by 13 Å of vacuum, with a dipole correction, and relaxed. The change in the work of separation is the guest's energy on the faces less that in its lowest form at the boundary (Rice and Wang's measure), so a positive one strengthens it and a negative one embrittles it. This is ideal brittle parting, with no plasticity, and it matters only as far as the guest gathers there. r²SCAN relaxed 3 of the potential's forms on the faces.", "lab_check": "This sort passed its lab check, of the sign of a guest's effect on cohesion in metals. Most of those measurements are loose, and the size of the change is unchecked.", "doubts": ["Some of these results are doubtful; see the notes after them."], "with_the_guest_in_its_lowest_form_on_or_just_under_either_face": {"form": "in place of Rh, 0.3 Å beyond the outermost plane of a face", "r²SCAN": {"site_without_the_guest": {"neighbours": "6 Rh at a mean 2.62 Å"}, "guest_to_neighbours_A": {"Rh": [2.76, 2.76, 2.78, 2.78, 2.8, 2.85]}, "largest_move_of_the_host_A": 0.04, "guest_Bader_charge_e": 0.52, "change_in_work_function_eV": -0.05, "segregation_energy_eV": -1.71}, "change_in_work_of_separation_eV_per_guest": {"r²SCAN": -0.95, "PBEsol": -1.08, "RPBE": -0.85}, "at_this_coverage": {"r²SCAN": {"J_m2": -0.19, "percent_of_the_clean_work": -4.5}}, "agreement": "The methods agree on the sign. In r²SCAN, PBEsol and RPBE it lowers the work of separation of the boundary. They span 0.23 eV, or 21% of the largest."}, "with_the_guest_left_where_that_cut_finds_it": "the same form", "notes_on_the_results": {"doubts": ["In r²SCAN, on the faces, the cell without the guest is magnetic, which may be an artefact."]}}, "structure": {"about": "The lowest form at the boundary, relaxed in r²SCAN, in Å, from the guest outwards. The boundary is normal to z.", "cell": [[9.502, -4.249, 0.0], [0.0, 8.498, 0.0], [0.0, 0.0, 26.248]], "atoms": "In 0.00 0.00 0.00; Rh -1.93 -0.83 -1.89; Rh 1.93 -0.83 -1.89; Rh -1.93 -0.86 1.89; Rh 0.00 -2.57 -1.19; Rh 1.93 -0.86 1.89; Rh 1.95 1.70 1.19; Rh -1.95 1.70 1.19; Rh 0.00 -2.60 1.19; Rh 1.95 1.74 -1.19; Rh -1.95 1.74 -1.19; Rh 0.00 0.88 2.75; Rh 0.00 0.92 -2.74; Rh -3.80 0.01 0.01; Rh 3.80 0.01 0.01; Rh 0.00 3.38 1.84; Rh 0.00 3.41 -1.84; Rh 0.00 -1.63 -3.62; Rh 0.00 -1.67 3.62; Rh 1.92 -4.23 0.00; Rh -1.92 4.27 0.01; Rh 3.81 -2.53 -1.19; Rh -3.81 -2.53 -1.19; Rh 1.90 -3.36 -2.74; Rh -1.91 -3.36 -2.74; Rh 3.81 -2.58 1.19; Rh 1.90 -3.40 2.74; Rh 3.80 0.85 2.75; Rh -3.80 0.85 2.75; Rh 3.80 0.89 -2.75; Rh -3.81 0.89 -2.75; Rh 1.90 0.06 -4.44; Rh -1.90 0.06 -4.44; Rh 1.90 0.01 4.44; Rh -1.90 0.01 4.44; Rh 1.90 2.58 3.64; Rh -1.90 2.58 3.64; Rh 1.90 2.62 -3.64; Rh -1.90 2.62 -3.63; Rh -3.82 3.41 1.85; Rh -3.82 3.45 -1.85; Rh 3.81 -1.64 -3.64; Rh -3.81 -1.64 -3.64; Rh 3.81 -1.68 3.64; Rh -3.81 -1.68 3.64; Rh 0.00 1.72 5.31; Rh 0.00 1.76 -5.31; Rh -1.90 5.10 2.74; Rh 0.00 -4.20 -4.42; Rh 0.00 -4.24 4.43; Rh 1.90 -2.49 -5.29; Rh -1.90 -2.49 -5.29; Rh 1.90 -2.54 5.30; Rh -1.90 -2.54 5.30; Rh 0.00 -0.79 -6.18; Rh 0.00 -0.84 6.18; Rh 3.82 -5.05 -1.85; Rh 3.82 -5.09 1.85; Rh 3.80 1.71 5.30; Rh -3.80 1.71 5.30; Rh 3.80 1.76 -5.30; Rh -3.80 1.76 -5.30; Rh -3.81 5.92 1.19; Rh 3.80 -4.20 -4.44; Rh 3.80 -4.24 4.44; Rh -3.80 4.26 4.44; Rh -3.80 4.30 -4.44; Rh 1.90 0.85 6.97; Rh -1.90 0.85 6.97; Rh 1.90 0.90 -6.97; Rh -1.90 0.90 -6.97; Rh 3.80 -0.79 -6.18; Rh -3.80 -0.79 -6.18; Rh 3.80 -0.84 6.18; Rh -3.80 -0.84 6.18; Rh -1.90 3.41 6.18; Rh -1.90 3.46 -6.18; Rh 0.00 -3.35 -6.96; Rh 0.00 -3.40 6.96; Rh 1.90 -5.04 -6.18; Rh 1.90 -5.09 6.18; Rh 1.90 -1.66 -7.84; Rh -1.90 -1.66 -7.84; Rh 0.00 2.54 7.84; Rh 1.90 -1.71 7.84; Rh -1.90 -1.71 7.84; Rh 0.00 2.59 -7.84; Rh 3.80 -3.35 -6.97; Rh 3.80 -3.40 6.97; Rh 0.00 0.05 -8.71; Rh 0.00 -0.01 8.71; Rh -3.80 2.54 7.85; Rh 3.80 2.54 7.85; Rh -3.80 2.59 -7.84; Rh -3.80 5.09 6.97; Rh -3.80 5.15 -6.97; Rh 3.80 0.05 -8.71; Rh -3.80 0.05 -8.71; Rh 3.80 -0.01 8.71; Rh -3.80 -0.01 8.71; Rh 0.00 -2.52 -9.51; Rh -1.90 1.68 9.51; Rh 1.90 1.68 9.51; Rh 0.00 -2.57 9.51; Rh 1.90 1.73 -9.51; Rh -1.90 1.73 -9.51; Rh 1.90 -4.20 -8.71; Rh -1.90 4.24 8.71; Rh 1.90 -4.26 8.71; Rh -1.90 4.30 -8.71; Rh 3.80 -5.91 -7.84; Rh 3.80 -2.52 -9.51; Rh -3.80 -2.52 -9.51; Rh 3.80 -2.57 9.51; Rh 1.90 -0.79 -10.39; Rh -1.90 -0.79 -10.39; Rh 1.90 -0.85 10.40; Rh -1.90 -0.85 10.40; Rh 0.00 3.40 10.39; Rh 0.00 3.45 -10.39; Rh 0.00 0.85 11.30; Rh 0.00 0.91 -11.30; Rh -3.80 3.40 10.40; Rh -3.80 3.45 -10.39; Rh -3.80 5.93 9.51; Rh 1.90 -3.34 -11.30; Rh -1.90 -3.34 -11.30; Rh 1.90 -3.40 11.30; Rh -1.90 -3.40 11.30; Rh 3.80 0.85 11.30; Rh -3.80 0.85 11.30; Rh 3.80 0.90 -11.30; Rh -3.80 0.91 -11.30; Rh 0.00 -1.61 -11.94; Rh 0.00 -1.68 11.94; Rh 3.80 -5.04 -10.39; Rh 3.80 -5.10 10.40; Rh 1.90 2.57 11.94; Rh -1.90 2.57 11.94; Rh 1.90 2.64 -11.94; Rh -1.90 2.64 -11.94; Rh 3.80 -1.61 -11.94; Rh -3.80 -1.61 -11.94; Rh 3.80 -1.68 11.94; Rh -3.80 -1.68 11.94; Rh 1.90 0.04 -13.12; Rh -1.90 0.05 -13.12; Rh 0.00 -4.20 -13.12; Rh 3.80 -4.20 -13.12; Rh -3.80 4.29 -13.12"}, "run_times": ["relaxations with the learned potential PET-MAD, which propose the guest's sites, 3 runs (108 to 150 atoms): 83 to 192 s each on 16 vCPUs (AMD EPYC).", "r²SCAN relaxation, 3 runs (108 to 109 atoms): 100 to 350 s each on 8 vCPUs (AMD EPYC, Intel Xeon).", "r²SCAN single point, with a search for lower electronic states, in the DFT code, 2 runs (108 to 150 atoms): 33 to 62 s each on one H200.", "r²SCAN single point, with a search for lower electronic states, in the DFT code, 8 runs (108 to 150 atoms): 314 to 2,061 s each on 16 vCPUs (AMD EPYC, AMD EPYC 9755, Intel Xeon, Intel Xeon 6975P-C).", "PBEsol stresses of the perfect crystal, for its lattice, in the DFT code (1 atoms): 6 s on 16 vCPUs (AMD EPYC).", "PBEsol single point, with a search for lower electronic states, in the DFT code, 2 runs (108 atoms): 144 to 220 s each on 8 vCPUs (AMD EPYC, Intel Xeon).", "RPBE stresses of the perfect crystal, for its lattice, in the DFT code (1 atoms): 5 s on 16 vCPUs (AMD EPYC).", "RPBE single point, with a search for lower electronic states, in the DFT code, 2 runs (108 atoms): 247 to 508 s each on 8 vCPUs (AMD EPYC, AMD EPYC 9755).", "r²SCAN relaxation, 2 runs (150 atoms): 11 to 33 s each on one H200.", "r²SCAN relaxation, 8 runs (150 atoms): 128 to 291 s each on 16 vCPUs (AMD EPYC, AMD EPYC 9755, Intel Xeon, Intel Xeon 6975P-C).", "PBEsol single point, with a search for lower electronic states, in the DFT code, 2 runs (150 atoms): 26 to 46 s each on one H100.", "PBEsol single point, with a search for lower electronic states, in the DFT code (150 atoms): 1,067 s on 16 vCPUs (Intel Xeon).", "RPBE single point, with a search for lower electronic states, in the DFT code, 2 runs (150 atoms): 30 to 47 s each on one H100.", "RPBE single point, with a search for lower electronic states, in the DFT code (150 atoms): 758 s on 16 vCPUs (AMD EPYC).", "r²SCAN relaxation, 5 runs (150 to 151 atoms): 30 to 77 s each on one H100.", "r²SCAN single point, with a search for lower electronic states, in the DFT code, 3 runs (150 atoms): 208 to 311 s each on one H100.", "PBEsol single point, with a search for lower electronic states, in the DFT code (150 atoms): 38 s on one H200.", "RPBE single point, with a search for lower electronic states, in the DFT code (150 atoms): 35 s on one H200."]}